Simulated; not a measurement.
{"material": "P4₂/mnm SnO₂(100) on P4₂/m PdS(101)", "family": "junctions of semiconductors and insulators", "design": {"substrate": "PdS", "film": "SnO2", "fit": 1}, "method": "One abrupt interface between two stoichiometric slabs in vacuum, at 0 K, with the film strained to the substrate. Indices are on the axes of each space group's standard setting. Each crystal was relaxed beforehand in r²SCAN+rVV10 in VASP. The learned potential PET-MAD ranked its faces and endings, and with D3 chose the arrangement, and but for magnetic metals and some other magnets set the film's thinning and inner displacements and each slab's far face, which DFT holds as they are. r²SCAN+rVV10 in our DFT code (PAW, 480 eV, dipole correction) relaxed up to 6 Å on each side of the interface, and the same atoms of each slab alone, for up to three pairs of endings. The values are those of the pair with the highest work of separation less the cost of its two cuts, which is the potential's less what the bare slabs gain in DFT. Band edges are those of the unstrained bulk crystals in HSE06, plus any spin–orbit shift from r²SCAN in VASP, lined up by the atoms' potentials in each slab's middle, and followed to the interface along any field there.", "check_against_measurements": {"summary": "The valence offsets were compared with published measurements on 103 pairs, whatever face was measured, and the conduction offsets on 40, many of them derived from measured gaps. They were 0.91 and 0.93 eV off (root mean square). Half of the valence offsets were within 0.38 eV, but 19 missed by over 1 eV, and the worst by 3.9 eV. Sorted afterwards, those with a face that is said to be made neutral by a partly filled plane, or with a warning of a field, did no better than predicting no change, and those with a gap of over 6 eV were about 1.2 eV off. The work and the dipole are unchecked. About a fifth of the library was added after this comparison: most of its magnets, ordered alloys and semimetals, every crystal of over 24 atoms, and those with Pr, Nd or a noble gas.", "properties": {"valence offset": {"bar": "missed, with a mean error in a change of 0.92 eV, against a bar of 0.35 and 1.76 for predicting no change", "least_change_taken_as_resolved": "0.95 eV"}, "conduction offset": {"bar": "missed, with a mean error in a change of 0.70 eV, against a bar of 0.35 and 1.42 for predicting no change", "least_change_taken_as_resolved": "0.95 eV"}}}, "warnings": ["Nothing tests how far the two crystals would react in time, or whether this interface could be grown. Other faces, endings or oxygen contents can give very different values."], "caution": "Some of these results are doubtful; see the notes after them.", "substrate": {"formula": "PdS", "space_group": "P4_2/m", "lattice_lengths_A": [6.448, 6.448, 6.615], "face": "(101)", "cells_in_the_ending": 1, "outer_planes_before_relaxing": "PdS₂, Pd₂ at 1.0 Å, Pd₂S₂ at 2.1 Å, S₂ at 2.3 Å (the cut goes through a plane of Pd₂S₂, and leaves it partly filled, with PdS₂)", "on_the_relaxed_bare_face": "each element's outermost atom lies at a depth of 0.0 Å for S and 0.1 Å for Pd", "hse06_gap_eV": 0.88, "r2scan_rvv10_gap_without_spin_orbit_coupling_eV": 0.17, "spin_orbit_coupling_included": true, "bare_ionisation_energy_eV": 6.29, "bare_electron_affinity_eV": 5.4}, "film": {"formula": "SnO2", "space_group": "P4_2/mnm", "lattice_lengths_A": [4.752, 4.752, 3.205], "face": "(100)", "cells_in_the_ending": 1, "outer_planes_before_relaxing": "O, Sn at 0.9 Å, O at 1.8 Å, O at 2.4 Å", "on_the_relaxed_bare_face": "each element's outermost atom lies at a depth of 0.0 Å for O and 1.0 Å for Sn", "note": "The lattice lengths are the unstrained crystal's, and the bare levels the strained film's.", "hse06_gap_eV": 2.85, "r2scan_rvv10_gap_without_spin_orbit_coupling_eV": 1.75, "spin_orbit_coupling_included": true, "bare_ionisation_energy_eV": 9.16, "bare_electron_affinity_eV": 6.31}, "fit": "4 cells of SnO₂(100) on 1 of PdS(101), with [001] along [010], in 59.6 Å² and 176 atoms; the film is strained by +0.6% and −2.8% in the plane and +1.5% along its normal", "values": {"valence_offset_eV": -1.93, "conduction_offset_eV": 0.04, "work_of_separation_J_per_m2": 0.85, "shortest_distance_across_A": 2.07, "interface_dipole_eV": 0.94, "alignment": "between types I and II, as the two conduction edges are nearly level"}, "standard_errors": {}, "definitions": {"valence_offset_eV": "The film's valence edge less the substrate's.", "conduction_offset_eV": "The film's conduction edge less the substrate's.", "work_of_separation_J_per_m2": "The energy to part the interface into two relaxed slabs, with the film still strained.", "shortest_distance_across_A": "The shortest distance between an atom of the substrate and one of the film.", "interface_dipole_eV": "How far joining raises the film's levels against the substrate's, from where a common vacuum level puts them."}, "search": ["the learned potential PET-MAD, with D3's dispersion, relaxed 32 placings of 2 pairs of endings, and has a work of separation of 0.84 J/m² for this one", "PdS ends, before relaxing and in one cell of its face, in PdS₂, Pd₂ at 1.0 Å, Pd₂S₂ at 2.1 Å, S₂ at 2.3 Å (the cut goes through a plane of Pd₂S₂, and leaves it partly filled, with PdS₂)", "SnO₂ ends, before relaxing and in one cell of its face, in O, Sn at 0.9 Å, O at 1.8 Å, O at 2.4 Å"], "other_endings": ["in the same DFT with PdS ending in PdS, S at 0.3 Å, Pd₂ at 1.3 Å, PdS₂ at 2.2 Å (the cut goes through a plane of Pd₂S₂, and leaves it partly filled, with PdS), which ranks 0.17 J/m² behind: valence offset −1.25 eV, conduction offset +0.72 eV, dipole +1.03 eV and work of separation 0.68 J/m², with a bare ionisation energy of 6.87 eV for PdS and O–Pd nearest across (its joined cell's furthest atom, of Pd, moved 1.16 Å; less sure, for next to no gap in the joined cell)"], "bonding": "shortest distance across 2.07 Å (O–Pd, the film's atom first); contacts within 1.17 times their covalent radii and 0.7 Å of both atoms' shortest: O–Pd 5.0 per nm² at 2.07–2.39 Å, Sn–S 3.4 per nm² at 2.66–2.73 Å", "structure": {"cell_A": [[6.448, 0.0, 0.0], [0.0, 9.238, 0.0], [0.0, 0.0, 56.0]], "symbols": "Pd S S Pd Pd S S Pd Pd S S Pd Pd S S Pd Pd S S Pd Pd S S Pd Pd S S Pd Pd S S Pd Pd S S Pd Pd S S Pd Pd S S Pd Pd S S Pd Pd S S Pd Pd S S Pd Pd S S Pd Pd S S Pd Pd S S Pd Pd S S Pd Pd S S Pd Pd S S Pd O Sn O O Sn O O Sn O O Sn O O Sn O O Sn O O Sn O O Sn O O Sn O O Sn O O Sn O O Sn O O Sn O O Sn O O Sn O O Sn O O Sn O O Sn O O Sn O O Sn O O Sn O O Sn O O Sn O O Sn O O Sn O O Sn O O Sn O O Sn O O Sn O O Sn O O Sn O O Sn O", "substrate_atoms": 80, "positions_from_the_learned_potential_A": [[1.66, 7.71, 6.71], [1.9, 0.77, 6.66], [1.38, 5.47, 6.69], [0.05, 1.61, 7.74], [3.03, 4.19, 7.72], [5.17, 7.11, 8.36], [4.44, 2.47, 8.45], [3.27, 0.49, 8.56], [6.4, 5.14, 8.52], [2.02, 7.82, 8.9], [1.23, 3.23, 8.78], [3.46, 6.21, 9.74], [6.43, 8.53, 9.79], [5.22, 4.88, 10.52], [4.45, 0.27, 10.55], [4.76, 2.59, 10.77], [1.67, 2.89, 11.06], [1.99, 5.21, 11.28], [1.25, 0.6, 11.29], [0.0, 6.16, 12.07], [3.02, 8.5, 12.1], [5.2, 2.31, 13.05], [4.46, 6.93, 13.06], [3.22, 4.97, 13.22], [0.0, 0.36, 13.22], [1.98, 3.02, 13.39], [1.25, 7.64, 13.39], [3.43, 1.45, 14.34], [0.0, 3.79, 14.38], [5.2, 0.14, 15.17], [4.46, 4.76, 15.17], [4.79, 7.08, 15.38], [1.66, 7.37, 15.67], [1.98, 0.45, 15.89], [1.25, 5.08, 15.89], [0.0, 1.42, 16.68], [3.02, 3.76, 16.72], [5.2, 6.81, 17.67], [4.46, 2.19, 17.67], [3.22, 0.24, 17.84], [0.0, 4.86, 17.84], [1.98, 7.52, 18.0], [1.25, 2.91, 18.01], [3.43, 5.95, 18.96], [0.0, 8.29, 18.99], [5.2, 4.64, 19.78], [4.46, 0.02, 19.79], [4.79, 2.35, 20.0], [1.66, 2.63, 20.29], [1.98, 4.95, 20.5], [1.25, 0.34, 20.51], [0.0, 5.92, 21.3], [3.02, 8.27, 21.34], [5.2, 2.07, 22.29], [4.46, 6.69, 22.29], [3.22, 4.74, 22.46], [0.0, 0.12, 22.46], [1.98, 2.78, 22.62], [1.25, 7.41, 22.62], [3.43, 1.21, 23.58], [0.0, 3.55, 23.61], [5.2, 9.11, 24.37], [4.46, 4.52, 24.39], [4.78, 6.82, 24.61], [1.69, 7.11, 24.92], [2.01, 0.2, 25.12], [1.2, 4.83, 25.18], [0.02, 1.19, 25.82], [3.0, 3.57, 25.93], [5.22, 6.47, 26.87], [4.44, 1.95, 26.7], [3.17, 0.05, 27.11], [0.06, 4.56, 27.17], [2.03, 7.29, 27.24], [1.31, 2.6, 27.27], [3.51, 5.87, 28.31], [6.44, 8.04, 28.06], [5.18, 4.48, 29.2], [4.64, 9.16, 28.95], [5.39, 2.14, 28.7], [1.46, 0.09, 49.34], [3.07, 0.7, 48.32], [1.46, 1.79, 47.45], [3.07, 8.65, 46.75], [1.46, 7.69, 45.88], [3.07, 2.15, 44.96], [1.46, 9.08, 44.39], [3.07, 0.75, 43.47], [1.46, 1.62, 42.5], [3.07, 8.54, 42.02], [1.46, 7.68, 41.06], [3.07, 2.2, 40.09], [1.46, 9.12, 39.61], [3.07, 0.75, 38.65], [1.46, 1.62, 37.68], [3.07, 8.54, 37.2], [1.46, 7.68, 36.23], [3.07, 2.16, 35.31], [1.46, 9.05, 34.71], [3.07, 0.75, 33.83], [1.46, 1.69, 32.98], [3.08, 8.71, 32.2], [1.49, 7.62, 31.45], [3.01, 2.35, 30.41], [1.46, 4.71, 49.34], [3.07, 5.32, 48.32], [1.46, 6.41, 47.45], [3.07, 4.03, 46.75], [1.46, 3.07, 45.88], [3.07, 6.77, 44.96], [1.46, 4.47, 44.39], [3.07, 5.37, 43.47], [1.46, 6.23, 42.5], [3.07, 3.93, 42.02], [1.46, 3.06, 41.06], [3.07, 6.82, 40.09], [1.46, 4.5, 39.61], [3.07, 5.37, 38.65], [1.46, 6.23, 37.68], [3.07, 3.93, 37.2], [1.46, 3.06, 36.23], [3.08, 6.79, 35.3], [1.46, 4.46, 34.73], [3.09, 5.4, 33.83], [1.46, 6.33, 32.96], [3.03, 4.1, 32.28], [1.45, 2.97, 31.46], [3.05, 6.84, 30.39], [4.68, 0.09, 49.34], [6.29, 0.7, 48.32], [4.68, 1.79, 47.45], [6.29, 8.65, 46.75], [4.68, 7.69, 45.88], [6.29, 2.15, 44.96], [4.68, 9.08, 44.39], [6.3, 0.75, 43.47], [4.68, 1.62, 42.5], [6.29, 8.54, 42.02], [4.68, 7.68, 41.06], [6.3, 2.2, 40.09], [4.68, 9.12, 39.61], [6.3, 0.75, 38.65], [4.68, 1.62, 37.68], [6.29, 8.54, 37.2], [4.68, 7.68, 36.23], [6.29, 2.16, 35.3], [4.68, 9.06, 34.71], [6.28, 0.75, 33.83], [4.66, 1.72, 32.93], [6.31, 8.68, 32.26], [4.71, 7.69, 31.3], [6.27, 2.1, 30.58], [4.68, 4.71, 49.34], [6.29, 5.32, 48.32], [4.68, 6.41, 47.45], [6.29, 4.03, 46.75], [4.68, 3.07, 45.88], [6.29, 6.77, 44.96], [4.68, 4.47, 44.39], [6.3, 5.37, 43.47], [4.68, 6.23, 42.5], [6.29, 3.93, 42.02], [4.68, 3.06, 41.06], [6.3, 6.82, 40.09], [4.68, 4.5, 39.61], [6.3, 5.37, 38.65], [4.68, 6.23, 37.68], [6.29, 3.93, 37.2], [4.68, 3.06, 36.23], [6.29, 6.78, 35.3], [4.69, 4.46, 34.71], [6.3, 5.39, 33.82], [4.7, 6.33, 32.85], [6.32, 4.07, 32.24], [4.63, 3.09, 31.42], [6.41, 7.07, 30.29]], "relaxed_positions_A": [[1.66, 7.71, 6.71], [1.9, 0.77, 6.66], [1.38, 5.47, 6.69], [0.05, 1.61, 7.74], [3.03, 4.19, 7.72], [5.17, 7.11, 8.36], [4.44, 2.47, 8.45], [3.27, 0.49, 8.56], [6.4, 5.14, 8.52], [2.02, 7.82, 8.9], [1.23, 3.23, 8.78], [3.46, 6.21, 9.74], [6.43, 8.53, 9.79], [5.22, 4.88, 10.52], [4.45, 0.27, 10.55], [4.76, 2.59, 10.77], [1.67, 2.89, 11.06], [1.99, 5.21, 11.28], [1.25, 0.6, 11.29], [0.0, 6.16, 12.07], [3.02, 8.5, 12.1], [5.2, 2.31, 13.05], [4.46, 6.93, 13.06], [3.22, 4.97, 13.22], [0.0, 0.36, 13.22], [1.98, 3.02, 13.39], [1.25, 7.64, 13.39], [3.43, 1.45, 14.34], [0.0, 3.79, 14.38], [5.2, 0.14, 15.17], [4.46, 4.76, 15.17], [4.79, 7.08, 15.38], [1.66, 7.37, 15.67], [1.98, 0.45, 15.89], [1.25, 5.08, 15.89], [0.0, 1.42, 16.68], [3.02, 3.76, 16.72], [5.2, 6.81, 17.67], [4.46, 2.19, 17.67], [3.22, 0.24, 17.84], [0.0, 4.86, 17.84], [1.98, 7.52, 18.0], [1.25, 2.91, 18.01], [3.43, 5.95, 18.96], [0.0, 8.29, 18.99], [5.2, 4.64, 19.78], [4.46, 0.02, 19.79], [4.79, 2.35, 20.0], [1.66, 2.63, 20.29], [1.98, 4.95, 20.5], [1.25, 0.34, 20.51], [0.0, 5.92, 21.3], [3.02, 8.27, 21.34], [5.2, 2.07, 22.29], [4.46, 6.69, 22.29], [3.22, 4.74, 22.46], [0.0, 0.12, 22.46], [1.98, 2.78, 22.62], [1.25, 7.41, 22.62], [3.43, 1.21, 23.58], [0.0, 3.55, 23.61], [5.2, 9.12, 24.39], [4.46, 4.52, 24.4], [4.76, 6.83, 24.61], [1.69, 7.12, 24.92], [2.0, 0.21, 25.14], [1.21, 4.84, 25.17], [0.02, 1.21, 25.84], [3.0, 3.56, 25.94], [5.21, 6.48, 26.85], [4.44, 1.97, 26.73], [3.17, 0.05, 27.12], [0.08, 4.58, 27.16], [2.04, 7.28, 27.25], [1.32, 2.62, 27.28], [3.53, 5.87, 28.29], [6.45, 7.96, 28.11], [5.21, 4.51, 29.21], [4.69, 9.14, 28.94], [5.36, 2.14, 28.75], [1.46, 0.12, 49.32], [3.07, 0.72, 48.3], [1.46, 1.82, 47.43], [3.07, 8.68, 46.73], [1.46, 7.72, 45.86], [3.07, 2.18, 44.94], [1.46, 9.11, 44.37], [3.07, 0.78, 43.45], [1.46, 1.64, 42.48], [3.07, 8.57, 42.0], [1.46, 7.71, 41.04], [3.07, 2.22, 40.07], [1.46, 9.15, 39.59], [3.07, 0.78, 38.62], [1.46, 1.64, 37.66], [3.07, 8.57, 37.18], [1.46, 7.71, 36.21], [3.07, 2.17, 35.31], [1.46, 9.08, 34.71], [3.07, 0.78, 33.81], [1.46, 1.74, 32.98], [3.08, 8.74, 32.19], [1.49, 7.65, 31.44], [3.0, 2.35, 30.42], [1.46, 4.74, 49.32], [3.07, 5.34, 48.3], [1.46, 6.44, 47.43], [3.07, 4.06, 46.73], [1.46, 3.1, 45.86], [3.07, 6.8, 44.94], [1.46, 4.49, 44.37], [3.07, 5.4, 43.45], [1.46, 6.26, 42.48], [3.07, 3.95, 42.0], [1.46, 3.09, 41.04], [3.07, 6.84, 40.07], [1.46, 4.53, 39.59], [3.07, 5.4, 38.62], [1.46, 6.26, 37.66], [3.07, 3.95, 37.18], [1.46, 3.09, 36.21], [3.08, 6.8, 35.29], [1.46, 4.49, 34.73], [3.09, 5.42, 33.81], [1.46, 6.37, 32.97], [3.03, 4.12, 32.27], [1.44, 3.0, 31.44], [3.04, 6.83, 30.41], [4.68, 0.12, 49.32], [6.29, 0.72, 48.3], [4.68, 1.82, 47.43], [6.29, 8.68, 46.73], [4.68, 7.72, 45.86], [6.29, 2.18, 44.94], [4.68, 9.11, 44.37], [6.29, 0.78, 43.45], [4.68, 1.64, 42.48], [6.29, 8.57, 42.0], [4.68, 7.71, 41.04], [6.29, 2.22, 40.07], [4.68, 9.15, 39.59], [6.29, 0.78, 38.62], [4.68, 1.64, 37.66], [6.29, 8.57, 37.18], [4.68, 7.71, 36.21], [6.29, 2.17, 35.3], [4.67, 9.09, 34.71], [6.28, 0.78, 33.8], [4.66, 1.76, 32.94], [6.31, 8.7, 32.25], [4.7, 7.7, 31.26], [6.28, 2.09, 30.61], [4.68, 4.74, 49.32], [6.29, 5.34, 48.3], [4.68, 6.44, 47.43], [6.29, 4.06, 46.73], [4.68, 3.1, 45.86], [6.29, 6.8, 44.94], [4.68, 4.49, 44.37], [6.29, 5.4, 43.45], [4.68, 6.26, 42.48], [6.29, 3.95, 42.0], [4.68, 3.09, 41.04], [6.29, 6.84, 40.07], [4.68, 4.53, 39.59], [6.29, 5.4, 38.62], [4.68, 6.26, 37.66], [6.29, 3.95, 37.18], [4.68, 3.09, 36.21], [6.29, 6.8, 35.3], [4.69, 4.49, 34.71], [6.29, 5.41, 33.81], [4.7, 6.36, 32.85], [6.32, 4.1, 32.24], [4.63, 3.11, 31.39], [6.42, 7.04, 30.31]], "largest_force_eV_per_A": 0.044}, "notes_on_the_results": {"warnings": ["PdS's bare levels, and so the dipole, are those of its partly filled plane, and may be far from a real surface's. So may the line-up, where the crystals hardly bond."]}, "run_times": ["structure search with the learned potential PET-MAD and D3 (176 atoms): 322 s on 16 vCPUs (Intel Xeon).", "r²SCAN+rVV10 potentials and edges of a bulk crystal in our DFT code, 2 runs (6 to 16 atoms): 6 to 8 s each on 16 vCPUs (Intel Xeon).", "HSE06 band edges of a bulk crystal in our DFT code, 2 runs (6 to 16 atoms): 5 to 10 s each on 16 vCPUs (AMD EPYC).", "r²SCAN+rVV10 relaxation of a slab in our DFT code, 5 runs (80 to 176 atoms): 67 to 1,112 s each on 16 vCPUs (AMD EPYC, Intel Xeon).", "r²SCAN+rVV10 single point of a slab in our DFT code, 5 runs (80 to 176 atoms): 23 to 337 s each on 16 vCPUs (AMD EPYC, Intel Xeon)."]}